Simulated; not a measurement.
{"series": "Adsorption of BCl3 on hydroxylated HfO₂, beyond DFT", "what_changes": "its form and face", "about": "These values are gathered from the members' own records, and the series may have further members that aren't given here. A pair of members is compared in the methods that have both. The methods disagree on it if two put it in opposite orders, each by more than any stated margin, and it's otherwise too close to tell if one is within that margin. Signs are counted likewise. A percentage is null where the mean size is within the margin. Agreement between methods doesn't show that they're right.", "quantities": [{"quantity": "adsorption energy, in eV", "methods_and_checks": ["Plane-wave PAW DFT, with one adsorbate in a periodic slab's cell. A learned potential proposed the poses, r²SCAN+rVV10 relaxed the best, and the other functionals took its lowest structure, which they relaxed again on metals and left as it was elsewhere, so another form may be lower in them. Each value is for the lowest structure found in which the adsorbate stays whole, counted from the clean slab and the free adsorbate, and is negative for binding. A member that reacted in every start, or in effect in its lowest structure, is missing. Reactions weren't searched for and no barrier was calculated, so a member with no remark on a lower product may be only metastable too. Members can also differ in their cell, as each one's coverage shows, and unlike surfaces in their slab's thickness and in how fully they're ended. The methods beyond DFT are single points on r²SCAN+rVV10's structures. The RPA takes the whole slab and PBEsol's orbitals, and rSE adds renormalised single excitations. A CCSD(T)-corrected value is RPA+rSE's on the slab, or failing that r²SCAN+rVV10's, plus CCSD(T)'s difference from it on a capped cluster."], "members": [{"member": "hydroxylated monoclinic HfO₂(-111), with 2.3 terminal OH and 2.3 bridging OH per nm²", "note": "0.8 per nm²; Cl bonded to the surface's Hf at 2.62 Å, hydrogen-bonded, with 1 O–H bond of the slab opened; in r²SCAN+rVV10 its class is unchecked against measurements; in RPA+rSE its class is unchecked against measurements", "RPA+rSE": -2.27, "RPA": -2.16, "r²SCAN+rVV10": -2.38, "rev-vdW-DF2": -2.06, "RPBE-D3": -1.85, "HSE06-D3": -2.5, "ωB97M-V": -2.46}, {"member": "amorphous HfO₂ with 6.7 OH per nm²", "note": "0.8 per nm²; B bonded to the surface's O at 1.40 Å, hydrogen-bonded, with 1 O–H bond of the slab opened, reaching below the outermost atoms; in r²SCAN+rVV10 its class is unchecked against measurements; in RPA+rSE its class is unchecked against measurements", "RPA+rSE": -2.1, "RPA": -1.98, "r²SCAN+rVV10": -2.25, "rev-vdW-DF2": -1.99, "RPBE-D3": -1.75, "HSE06-D3": -2.41, "ωB97M-V": -2.25}], "agreement": {"margin": 0.05, "all methods": {"on_each_member's_sign": {"agree": 2, "disagree": 0}, "on_each_pair's_order": {"agree": 1, "disagree": 0}}, "RPA against RPA+rSE": {"on_each_member's_sign": {"agree": 2, "disagree": 0}, "on_each_pair's_order": {"agree": 1, "disagree": 0}, "mean_difference": 0.115, "mean_absolute_difference_as_percent_of_the_mean_size": 5.3, "mean_absolute_difference_in_changes_between_members_as_percent_of_their_mean_size": 5.9}, "r²SCAN+rVV10 against RPA+rSE": {"on_each_member's_sign": {"agree": 2, "disagree": 0}, "on_each_pair's_order": {"agree": 1, "disagree": 0}, "mean_difference": -0.13, "mean_absolute_difference_as_percent_of_the_mean_size": 5.9, "mean_absolute_difference_in_changes_between_members_as_percent_of_their_mean_size": 23.5}, "rev-vdW-DF2 against RPA+rSE": {"on_each_member's_sign": {"agree": 2, "disagree": 0}, "on_each_pair's_order": {"agree": 1, "disagree": 0}, "mean_difference": 0.16, "mean_absolute_difference_as_percent_of_the_mean_size": 7.3, "mean_absolute_difference_in_changes_between_members_as_percent_of_their_mean_size": 58.8}, "RPBE-D3 against RPA+rSE": {"on_each_member's_sign": {"agree": 2, "disagree": 0}, "on_each_pair's_order": {"agree": 1, "disagree": 0}, "mean_difference": 0.385, "mean_absolute_difference_as_percent_of_the_mean_size": 17.6, "mean_absolute_difference_in_changes_between_members_as_percent_of_their_mean_size": 41.2}, "HSE06-D3 against RPA+rSE": {"on_each_member's_sign": {"agree": 2, "disagree": 0}, "on_each_pair's_order": {"agree": 1, "disagree": 0}, "mean_difference": -0.27, "mean_absolute_difference_as_percent_of_the_mean_size": 12.4, "mean_absolute_difference_in_changes_between_members_as_percent_of_their_mean_size": 47.1}, "ωB97M-V against RPA+rSE": {"on_each_member's_sign": {"agree": 2, "disagree": 0}, "on_each_pair's_order": {"agree": 1, "disagree": 0}, "mean_difference": -0.17, "mean_absolute_difference_as_percent_of_the_mean_size": 7.8, "mean_absolute_difference_in_changes_between_members_as_percent_of_their_mean_size": 23.5}}}]}